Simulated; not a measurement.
{"material": "Imma Zn₂SnO₄(010) [spinel (110)] on Fm-3m CaSe(100)", "family": "junctions of semiconductors and insulators", "design": {"substrate": "CaSe", "film": "Zn2SnO4", "fit": 1}, "method": "One abrupt interface between two stoichiometric slabs in vacuum, at 0 K, with the film strained to the substrate. Indices are on the axes of each space group's standard setting. Each crystal was relaxed beforehand in r²SCAN+rVV10 in VASP. The learned potential PET-MAD ranked its faces and endings, and with D3 chose the arrangement, and but for magnetic metals and some other magnets set the film's thinning and inner displacements and each slab's far face, which DFT holds as they are. r²SCAN+rVV10 in our DFT code (PAW, 480 eV, dipole correction) relaxed up to 6 Å on each side of the interface, and the same atoms of each slab alone, for up to three pairs of endings. The values are those of the pair with the highest work of separation less the cost of its two cuts, which is the potential's less what the bare slabs gain in DFT. Band edges are those of the unstrained bulk crystals in HSE06, plus any spin–orbit shift from r²SCAN in VASP, lined up by the atoms' potentials in each slab's middle, and followed to the interface along any field there.", "check_against_measurements": {"summary": "The valence offsets were compared with published measurements on 103 pairs, whatever face was measured, and the conduction offsets on 40, many of them derived from measured gaps. They were 0.91 and 0.93 eV off (root mean square). Half of the valence offsets were within 0.38 eV, but 19 missed by over 1 eV, and the worst by 3.9 eV. Sorted afterwards, those with a face that is said to be made neutral by a partly filled plane, or with a warning of a field, did no better than predicting no change, and those with a gap of over 6 eV were about 1.2 eV off. The work and the dipole are unchecked. About a fifth of the library was added after this comparison: most of its magnets, ordered alloys and semimetals, every crystal of over 24 atoms, and those with Pr, Nd or a noble gas.", "properties": {"valence offset": {"bar": "missed, with a mean error in a change of 0.92 eV, against a bar of 0.35 and 1.76 for predicting no change", "least_change_taken_as_resolved": "0.95 eV"}, "conduction offset": {"bar": "missed, with a mean error in a change of 0.70 eV, against a bar of 0.35 and 1.42 for predicting no change", "least_change_taken_as_resolved": "0.95 eV"}}}, "known_limit": "Our DFT code often warns that a k-mesh, which is shifted off Γ, lacks the crystal's symmetry. For 107 bulk crystals with that warning, the HSE06 gaps were within 0.1 eV of VASP's. Its effect on the slabs is untested.", "warnings": ["Zn₂SnO₄ is a small ordered cell, which stands for a crystal whose mixed atoms are usually disordered. Its gap and band edges may differ from a random one's by a few tenths of an eV.", "Nothing tests how far the two crystals would react in time, or whether this interface could be grown. Other faces, endings or oxygen contents can give very different values."], "caution": "Some of these results are doubtful; see the notes after them.", "substrate": {"formula": "CaSe", "space_group": "Fm-3m", "lattice_lengths_A": [5.92, 5.92, 5.92], "face": "(100)", "cells_in_the_ending": 1, "outer_planes_before_relaxing": "CaSe, CaSe at 3.0 Å", "on_the_relaxed_bare_face": "each element's outermost atom lies at a depth of 0.0 Å for Se and 0.1 Å for Ca", "hse06_gap_eV": 2.85, "r2scan_rvv10_gap_without_spin_orbit_coupling_eV": 2.46, "spin_orbit_coupling_included": true, "bare_ionisation_energy_eV": 5.04, "bare_electron_affinity_eV": 2.19}, "film": {"formula": "Zn2SnO4", "space_group": "Imma", "lattice_lengths_A": [5.984, 6.236, 8.66], "face": "(010)", "cells_in_the_ending": 1, "outer_planes_before_relaxing": "Sn₂O₄, Zn₄O₄ at 1.7 Å", "on_the_relaxed_bare_face": "each element's outermost atom lies at a depth of 0.0 Å for O, 0.2 Å for Sn and 1.5 Å for Zn", "note": "The lattice lengths are the unstrained crystal's, and the bare levels the strained film's.", "hse06_gap_eV": 2.82, "r2scan_rvv10_gap_without_spin_orbit_coupling_eV": 1.53, "spin_orbit_coupling_included": true, "bare_ionisation_energy_eV": 7.05, "bare_electron_affinity_eV": 4.23}, "fit": "2 cells of Zn₂SnO₄(010) on 6 of CaSe(100), with [100] along [001], in 105.2 Å² and 308 atoms; the film is strained by +2.5% and −1.1% in the plane and −0.6% along its normal", "values": {"valence_offset_eV": -1.53, "conduction_offset_eV": -1.57, "work_of_separation_J_per_m2": 1.11, "shortest_distance_across_A": 2.23, "interface_dipole_eV": 0.47, "alignment": "staggered (type II), with the lower conduction edge in Zn₂SnO₄ and the higher valence edge in CaSe"}, "standard_errors": {}, "definitions": {"valence_offset_eV": "The film's valence edge less the substrate's.", "conduction_offset_eV": "The film's conduction edge less the substrate's.", "work_of_separation_J_per_m2": "The energy to part the interface into two relaxed slabs, with the film still strained.", "shortest_distance_across_A": "The shortest distance between an atom of the substrate and one of the film.", "interface_dipole_eV": "How far joining raises the film's levels against the substrate's, from where a common vacuum level puts them."}, "search": ["the learned potential PET-MAD, with D3's dispersion, relaxed 32 placings of 2 pairs of endings, and has a work of separation of 1.10 J/m² for this one", "CaSe ends, before relaxing and in one cell of its face, in CaSe, CaSe at 3.0 Å", "Zn₂SnO₄ ends, before relaxing and in one cell of its face, in Sn₂O₄, Zn₄O₄ at 1.7 Å", "Zn₂SnO₄'s indices are on its ordered cell's axes, and its (010) is the (110) face of its parent spinel"], "other_endings": ["in the same DFT with Zn₂SnO₄ ending in Zn₄O₄, Sn₂O₄ at 1.6 Å, which ranks 0.36 J/m² behind: valence offset −1.37 eV, conduction offset −1.40 eV, dipole +0.75 eV and work of separation 0.74 J/m², with a bare ionisation energy of 7.16 eV for Zn₂SnO₄ and O–Ca nearest across (its joined cell's furthest atom, of Zn, moved 0.73 Å)"], "bonding": "shortest distance across 2.23 Å (O–Ca, the film's atom first); contacts within 1.17 times their covalent radii and 0.7 Å of both atoms' shortest: O–Ca 7.6 per nm² at 2.23–2.54 Å, Sn–Se 3.8 per nm² at 2.65–2.70 Å", "structure": {"cell_A": [[4.186, 4.186, 0.0], [-12.559, 12.559, 0.0], [0.0, 0.0, 57.6]], "symbols": "Ca Se Ca Se Ca Se Ca Se Ca Se Ca Se Ca Se Ca Se Ca Se Ca Se Ca Se Ca Se Ca Se Ca Se Ca Se Ca Se Ca Se Ca Se Ca Se Ca Se Ca Se Ca Se Ca Se Ca Se Ca Se Ca Se Ca Se Ca Se Ca Se Ca Se Ca Se Ca Se Ca Se Ca Se Ca Se Ca Se Ca Se Ca Se Ca Se Ca Se Ca Se Ca Se Zn Zn Zn Zn O O O O O O Sn Sn O O Zn Zn Zn Zn O O O O O O Sn Sn O O Zn Zn Zn Zn O O O O O O Sn Sn O O Zn Zn Zn Zn O O O O O O Sn Sn O O Zn Zn Zn Zn O O O O O O Sn Sn O O Zn Zn Zn Zn O O O O O O Sn Sn O O Zn Zn Zn Zn O O O O O O Sn Sn O O Zn Zn Zn Zn O O O O O O Sn Sn O O Zn Zn Zn Zn O O O O O O Sn Sn O O Zn Zn Zn Zn O O O O O O Sn Sn O O Zn Zn Zn Zn O O O O O O Sn Sn O O Zn Zn Zn Zn O O O O O O Sn Sn O O Zn Zn Zn Zn O O O O O O Sn Sn O O Zn Zn Zn Zn O O O O O O Sn Sn O O Zn Zn Zn Zn O O O O O O Sn Sn O O Zn Zn Zn Zn O O O O O O Sn Sn O O", "substrate_atoms": 84, "positions_from_the_learned_potential_A": [[-4.19, 12.56, 7.19], [-6.28, 10.46, 7.08], [-6.28, 10.47, 10.04], [-4.19, 12.56, 10.08], [-8.37, 8.37, 13.02], [-6.28, 10.47, 13.02], [-6.28, 10.47, 15.98], [-8.37, 8.37, 15.98], [-8.37, 8.37, 18.94], [-6.28, 10.47, 18.94], [-6.28, 10.43, 21.89], [-4.24, 12.57, 21.86], [-4.21, 12.55, 25.55], [-6.27, 10.45, 24.79], [-8.37, 12.56, 7.19], [-6.28, 14.65, 7.08], [-10.47, 10.47, 10.04], [-8.37, 12.56, 10.08], [-8.37, 12.56, 13.02], [-6.28, 14.65, 13.02], [-6.28, 14.65, 15.98], [-8.37, 12.56, 15.98], [-8.37, 12.56, 18.94], [-6.28, 14.65, 18.94], [-6.31, 14.54, 21.89], [-8.45, 12.49, 21.97], [-8.88, 12.66, 24.94], [-6.4, 14.4, 25.12], [0.0, 8.37, 7.19], [-2.09, 6.28, 7.08], [-2.09, 6.28, 10.04], [-0.0, 8.37, 10.08], [-4.19, 4.19, 13.02], [-2.09, 6.28, 13.02], [-2.09, 6.28, 15.98], [-4.19, 4.19, 15.98], [-4.19, 4.19, 18.94], [-2.09, 6.28, 18.94], [-1.97, 6.32, 21.89], [-4.11, 4.26, 21.97], [-4.28, 4.7, 24.94], [-1.84, 6.41, 25.13], [-4.19, 8.37, 7.19], [-2.09, 10.46, 7.08], [-6.28, 6.28, 10.04], [-4.19, 8.37, 10.08], [-4.19, 8.37, 13.02], [-2.09, 10.47, 13.02], [-6.28, 6.28, 15.98], [-4.19, 8.37, 15.98], [-4.19, 8.37, 18.94], [-2.09, 10.47, 18.94], [-6.29, 6.37, 21.88], [-4.1, 8.37, 21.86], [-3.98, 8.49, 24.85], [-6.32, 6.58, 24.7], [-8.37, 16.74, 7.19], [-10.47, 14.65, 7.08], [-10.47, 14.65, 10.04], [4.18, 4.19, 10.08], [0.0, 0.0, 13.02], [2.09, 2.09, 13.02], [2.09, 2.09, 15.98], [0.0, 0.0, 15.98], [0.0, 0.0, 18.94], [2.09, 2.09, 18.94], [2.01, 2.1, 21.88], [-8.37, 16.66, 21.86], [-8.48, 16.54, 24.86], [1.8, 2.14, 24.7], [0.0, 4.19, 7.19], [2.09, 6.28, 7.08], [-2.09, 2.09, 10.04], [-0.0, 4.19, 10.08], [0.0, 4.19, 13.02], [2.09, 6.28, 13.02], [2.09, 6.28, 15.98], [0.0, 4.19, 15.98], [0.0, 4.19, 18.94], [2.09, 6.28, 18.94], [-2.05, 2.09, 21.89], [-0.01, 4.24, 21.87], [0.03, 4.22, 25.55], [-2.06, 2.1, 24.79], [-0.41, 4.61, 50.27], [-2.5, 2.51, 50.27], [-3.58, 5.69, 50.09], [-3.51, 9.8, 50.09], [0.95, 3.22, 50.52], [-1.77, 5.99, 50.52], [-1.12, 1.15, 50.52], [0.3, 8.06, 50.52], [0.51, 5.78, 48.96], [-1.33, 3.43, 48.96], [-0.96, 7.25, 49.16], [-6.14, 8.24, 49.16], [-2.41, 8.7, 49.0], [-4.69, 6.79, 49.0], [-5.64, 5.65, 47.48], [-3.55, 7.75, 47.48], [1.37, 4.92, 47.43], [-2.18, 4.29, 47.43], [-0.0, 8.27, 47.52], [-7.09, 7.22, 47.52], [-1.98, 6.29, 47.52], [-5.12, 9.2, 47.52], [-4.71, 6.81, 46.04], [-2.39, 8.68, 46.04], [-6.16, 8.27, 45.98], [-0.93, 7.22, 45.98], [-1.34, 3.45, 45.88], [0.52, 5.77, 45.88], [-0.41, 4.61, 44.43], [-2.5, 2.52, 44.43], [-3.93, 6.04, 44.43], [-3.17, 9.45, 44.43], [1.1, 3.0, 44.43], [-1.91, 6.22, 44.43], [-0.89, 1.01, 44.43], [0.07, 8.2, 44.43], [0.52, 5.77, 42.97], [-1.34, 3.44, 42.97], [-0.93, 7.22, 42.88], [-6.16, 8.27, 42.88], [-2.38, 8.68, 42.78], [-4.71, 6.82, 42.78], [-5.64, 5.66, 41.33], [-3.55, 7.75, 41.33], [1.31, 4.99, 41.33], [-2.12, 4.22, 41.33], [0.05, 8.23, 41.33], [-7.15, 7.26, 41.33], [-1.94, 6.25, 41.33], [-5.16, 9.25, 41.33], [-4.71, 6.82, 39.87], [-2.38, 8.68, 39.87], [-6.16, 8.27, 39.78], [-0.93, 7.22, 39.78], [-1.34, 3.45, 39.68], [0.52, 5.77, 39.68], [-0.41, 4.61, 38.23], [-2.5, 2.52, 38.23], [-3.93, 6.04, 38.23], [-3.17, 9.45, 38.23], [1.1, 3.0, 38.23], [-1.91, 6.22, 38.23], [-0.89, 1.01, 38.23], [0.07, 8.2, 38.23], [0.52, 5.77, 36.77], [-1.34, 3.44, 36.77], [-0.93, 7.22, 36.68], [-6.16, 8.27, 36.68], [-2.38, 8.68, 36.58], [-4.71, 6.82, 36.58], [-5.64, 5.66, 35.13], [-3.55, 7.75, 35.13], [1.31, 4.99, 35.13], [-2.12, 4.22, 35.13], [0.05, 8.23, 35.13], [-7.15, 7.26, 35.13], [-1.94, 6.25, 35.13], [-5.16, 9.25, 35.13], [-4.71, 6.82, 33.67], [-2.38, 8.68, 33.67], [-6.16, 8.27, 33.58], [-0.93, 7.22, 33.58], [-1.34, 3.45, 33.48], [0.52, 5.77, 33.49], [-0.44, 4.6, 32.1], [1.69, 6.67, 32.02], [-3.96, 6.06, 32.0], [-3.16, 9.46, 32.03], [1.13, 2.94, 32.01], [-1.97, 6.27, 32.03], [-0.86, 0.98, 32.04], [0.04, 8.23, 32.04], [0.42, 5.74, 30.69], [-1.29, 3.44, 30.64], [-0.97, 7.26, 30.52], [-6.12, 8.25, 30.45], [-2.35, 8.76, 30.24], [-4.58, 6.85, 30.22], [-5.54, 5.72, 28.76], [-3.62, 8.06, 28.87], [1.08, 4.6, 29.3], [-2.06, 4.31, 29.08], [0.23, 8.06, 29.11], [-6.91, 7.22, 28.89], [-1.93, 6.34, 28.85], [-5.15, 9.57, 29.22], [-4.32, 8.41, 27.06], [-0.99, 8.94, 27.03], [-5.87, 9.66, 27.3], [-0.61, 7.05, 27.49], [-1.23, 3.65, 27.45], [0.82, 5.58, 27.51], [-6.69, 10.89, 50.27], [-8.78, 8.79, 50.27], [-9.86, 11.97, 50.09], [2.77, 3.52, 50.09], [-5.33, 9.5, 50.52], [-8.05, 12.27, 50.52], [-7.4, 7.43, 50.52], [-5.98, 14.34, 50.52], [-5.77, 12.06, 48.96], [-7.61, 9.71, 48.96], [-7.23, 13.53, 49.16], [0.14, 1.97, 49.16], [-8.69, 14.98, 49.0], [-10.97, 13.07, 49.0], [-11.92, 11.93, 47.48], [-9.83, 14.02, 47.48], [-4.91, 11.2, 47.43], [-8.46, 10.57, 47.43], [-6.28, 14.55, 47.52], [-0.81, 0.94, 47.52], [-8.26, 12.57, 47.52], [1.16, 2.92, 47.52], [-10.99, 13.09, 46.04], [-8.67, 14.96, 46.04], [0.12, 1.99, 45.98], [-7.21, 13.5, 45.98], [-7.62, 9.73, 45.88], [-5.76, 12.05, 45.88], [-6.69, 10.89, 44.43], [-8.78, 8.79, 44.43], [-10.21, 12.32, 44.43], [3.11, 3.17, 44.43], [-5.18, 9.27, 44.43], [-8.19, 12.5, 44.43], [-7.17, 7.29, 44.43], [-6.21, 14.48, 44.43], [-5.76, 12.05, 42.97], [-7.62, 9.72, 42.97], [-7.21, 13.5, 42.88], [0.12, 1.99, 42.88], [-8.66, 14.96, 42.78], [-10.99, 13.1, 42.78], [-11.92, 11.93, 41.33], [-9.83, 14.03, 41.33], [-4.97, 11.27, 41.33], [-8.4, 10.5, 41.33], [-6.23, 14.51, 41.33], [-0.87, 0.98, 41.33], [-8.21, 12.52, 41.33], [1.12, 2.97, 41.33], [-10.99, 13.1, 39.87], [-8.66, 14.96, 39.87], [0.12, 1.99, 39.78], [-7.21, 13.5, 39.78], [-7.62, 9.73, 39.68], [-5.76, 12.05, 39.68], [-6.69, 10.89, 38.23], [-8.78, 8.79, 38.23], [-10.21, 12.32, 38.23], [3.11, 3.17, 38.23], [-5.18, 9.27, 38.23], [-8.19, 12.5, 38.23], [-7.17, 7.29, 38.23], [-6.21, 14.48, 38.23], [-5.76, 12.05, 36.77], [-7.62, 9.72, 36.77], [-7.21, 13.5, 36.68], [0.12, 1.99, 36.68], [-8.66, 14.96, 36.58], [-10.99, 13.1, 36.58], [-11.92, 11.93, 35.13], [-9.83, 14.03, 35.13], [-4.97, 11.27, 35.13], [-8.4, 10.5, 35.13], [-6.23, 14.51, 35.13], [-0.87, 0.98, 35.13], [-8.21, 12.52, 35.13], [1.12, 2.97, 35.13], [-10.99, 13.1, 33.67], [-8.66, 14.96, 33.67], [0.12, 1.99, 33.58], [-7.21, 13.5, 33.58], [-7.62, 9.73, 33.48], [-5.76, 12.05, 33.49], [-6.66, 10.88, 32.02], [-8.77, 8.83, 32.1], [-10.23, 12.35, 32.0], [3.11, 3.17, 32.03], [-5.16, 9.24, 32.04], [-8.22, 12.53, 32.04], [-7.11, 7.26, 32.01], [-6.25, 14.54, 32.03], [-5.73, 12.15, 30.69], [-7.61, 9.67, 30.64], [-7.25, 13.55, 30.52], [0.13, 1.94, 30.45], [-8.75, 14.92, 30.24], [-11.03, 12.96, 30.22], [-8.04, 16.19, 28.87], [-9.9, 13.92, 28.77], [-4.59, 11.49, 29.3], [-8.49, 10.45, 29.08], [-6.32, 14.5, 28.85], [3.0, 5.15, 29.22], [-8.05, 12.34, 29.11], [1.16, 2.73, 28.89], [-0.02, 0.14, 27.06], [-8.93, 13.57, 27.03], [-1.27, 1.69, 27.3], [-7.04, 13.18, 27.49], [-7.82, 9.62, 27.45], [-5.56, 11.76, 27.51]], "relaxed_positions_A": [[-4.19, 12.56, 7.19], [-6.28, 10.46, 7.08], [-6.28, 10.47, 10.04], [-4.19, 12.56, 10.08], [-8.37, 8.37, 13.02], [-6.28, 10.47, 13.02], [-6.28, 10.47, 15.98], [-8.37, 8.37, 15.98], [-8.37, 8.37, 18.94], [-6.28, 10.47, 18.94], [-6.28, 10.43, 21.87], [-4.24, 12.58, 21.9], [-4.21, 12.55, 25.51], [-6.3, 10.47, 24.79], [-8.37, 12.56, 7.19], [-6.28, 14.65, 7.08], [-10.47, 10.47, 10.04], [-8.37, 12.56, 10.08], [-8.37, 12.56, 13.02], [-6.28, 14.65, 13.02], [-6.28, 14.65, 15.98], [-8.37, 12.56, 15.98], [-8.37, 12.56, 18.94], [-6.28, 14.65, 18.94], [-6.32, 14.55, 21.86], [-8.45, 12.5, 21.99], [-8.88, 12.66, 24.94], [-6.41, 14.41, 25.15], [0.0, 8.37, 7.19], [-2.09, 6.28, 7.08], [-2.09, 6.28, 10.04], [-0.0, 8.37, 10.08], [-4.19, 4.19, 13.02], [-2.09, 6.28, 13.02], [-2.09, 6.28, 15.98], [-4.19, 4.19, 15.98], [-4.19, 4.19, 18.94], [-2.09, 6.28, 18.94], [-1.99, 6.32, 21.86], [-4.13, 4.27, 21.99], [-4.28, 4.7, 24.94], [-1.85, 6.42, 25.15], [-4.19, 8.37, 7.19], [-2.09, 10.46, 7.08], [-6.28, 6.28, 10.04], [-4.19, 8.37, 10.08], [-4.19, 8.37, 13.02], [-2.09, 10.47, 13.02], [-6.28, 6.28, 15.98], [-4.19, 8.37, 15.98], [-4.19, 8.37, 18.94], [-2.09, 10.47, 18.94], [-6.29, 6.38, 21.88], [-4.11, 8.38, 21.88], [-4.0, 8.49, 24.84], [-6.32, 6.58, 24.72], [-8.37, 16.74, 7.19], [-10.47, 14.65, 7.08], [-10.47, 14.65, 10.04], [4.18, 4.19, 10.08], [0.0, 0.0, 13.02], [2.09, 2.09, 13.02], [2.09, 2.09, 15.98], [0.0, 0.0, 15.98], [0.0, 0.0, 18.94], [2.09, 2.09, 18.94], [2.0, 2.11, 21.88], [-8.38, 16.67, 21.88], [-8.49, 16.56, 24.84], [1.8, 2.14, 24.72], [0.0, 4.19, 7.19], [2.09, 6.28, 7.08], [-2.09, 2.09, 10.04], [-0.0, 4.19, 10.08], [0.0, 4.19, 13.02], [2.09, 6.28, 13.02], [2.09, 6.28, 15.98], [0.0, 4.19, 15.98], [0.0, 4.19, 18.94], [2.09, 6.28, 18.94], [-2.06, 2.1, 21.87], [-0.02, 4.24, 21.9], [0.01, 4.22, 25.51], [-2.09, 2.12, 24.79], [-0.4, 4.6, 50.26], [-2.5, 2.5, 50.25], [-3.57, 5.68, 50.08], [-3.51, 9.79, 50.08], [0.96, 3.21, 50.51], [-1.76, 5.98, 50.51], [-1.11, 1.14, 50.5], [0.31, 8.05, 50.51], [0.52, 5.77, 48.94], [-1.32, 3.42, 48.95], [-0.95, 7.24, 49.14], [-6.13, 8.23, 49.15], [-2.4, 8.69, 48.99], [-4.68, 6.78, 48.99], [-5.64, 5.64, 47.46], [-3.54, 7.74, 47.46], [1.37, 4.91, 47.41], [-2.17, 4.28, 47.41], [0.0, 8.26, 47.51], [-7.09, 7.21, 47.51], [-1.97, 6.28, 47.51], [-5.11, 9.19, 47.51], [-4.7, 6.8, 46.03], [-2.38, 8.67, 46.03], [-6.16, 8.26, 45.96], [-0.92, 7.21, 45.96], [-1.33, 3.44, 45.87], [0.53, 5.76, 45.87], [-0.4, 4.6, 44.41], [-2.49, 2.5, 44.41], [-3.92, 6.03, 44.41], [-3.16, 9.44, 44.41], [1.1, 2.98, 44.41], [-1.91, 6.21, 44.41], [-0.88, 1.0, 44.41], [0.08, 8.19, 44.41], [0.53, 5.76, 42.96], [-1.33, 3.43, 42.96], [-0.92, 7.21, 42.86], [-6.16, 8.26, 42.86], [-2.38, 8.67, 42.77], [-4.7, 6.81, 42.77], [-5.63, 5.65, 41.31], [-3.54, 7.74, 41.31], [1.31, 4.98, 41.31], [-2.11, 4.21, 41.31], [0.06, 8.22, 41.31], [-7.14, 7.25, 41.31], [-1.93, 6.24, 41.31], [-5.15, 9.24, 41.31], [-4.7, 6.81, 39.86], [-2.38, 8.67, 39.86], [-6.16, 8.26, 39.76], [-0.92, 7.21, 39.76], [-1.33, 3.44, 39.67], [0.53, 5.76, 39.67], [-0.4, 4.6, 38.21], [-2.49, 2.5, 38.21], [-3.92, 6.03, 38.21], [-3.16, 9.44, 38.21], [1.1, 2.98, 38.21], [-1.91, 6.21, 38.21], [-0.88, 1.0, 38.21], [0.08, 8.19, 38.21], [0.53, 5.76, 36.76], [-1.33, 3.43, 36.76], [-0.92, 7.21, 36.66], [-6.16, 8.26, 36.66], [-2.38, 8.67, 36.57], [-4.7, 6.81, 36.57], [-5.63, 5.65, 35.11], [-3.54, 7.74, 35.11], [1.31, 4.98, 35.11], [-2.11, 4.21, 35.11], [0.06, 8.22, 35.11], [-7.14, 7.25, 35.11], [-1.93, 6.24, 35.11], [-5.15, 9.24, 35.11], [-4.7, 6.81, 33.66], [-2.38, 8.67, 33.66], [-6.16, 8.26, 33.56], [-0.92, 7.21, 33.56], [-1.33, 3.44, 33.47], [0.53, 5.76, 33.47], [-0.44, 4.59, 32.08], [1.7, 6.66, 32.0], [-3.95, 6.05, 31.98], [-3.15, 9.45, 32.0], [1.14, 2.92, 32.0], [-1.96, 6.26, 32.02], [-0.85, 0.97, 32.03], [0.05, 8.23, 32.03], [0.42, 5.74, 30.69], [-1.27, 3.43, 30.64], [-0.97, 7.25, 30.5], [-6.11, 8.24, 30.43], [-2.34, 8.75, 30.24], [-4.57, 6.85, 30.21], [-5.53, 5.72, 28.73], [-3.61, 8.07, 28.84], [1.09, 4.61, 29.28], [-2.06, 4.31, 29.06], [0.25, 8.03, 29.09], [-6.91, 7.2, 28.9], [-1.91, 6.33, 28.85], [-5.15, 9.56, 29.21], [-4.31, 8.41, 27.05], [-1.0, 8.93, 27.03], [-5.87, 9.66, 27.28], [-0.6, 7.03, 27.47], [-1.19, 3.64, 27.45], [0.82, 5.57, 27.5], [-6.68, 10.88, 50.26], [-8.78, 8.78, 50.25], [-9.85, 11.96, 50.08], [2.77, 3.51, 50.08], [-5.32, 9.49, 50.51], [-8.04, 12.26, 50.51], [-7.39, 7.42, 50.5], [-5.97, 14.33, 50.51], [-5.76, 12.05, 48.94], [-7.6, 9.7, 48.95], [-7.23, 13.52, 49.14], [0.15, 1.96, 49.15], [-8.68, 14.97, 48.99], [-10.96, 13.06, 48.99], [-11.91, 11.92, 47.46], [-9.82, 14.01, 47.46], [-4.91, 11.19, 47.41], [-8.45, 10.56, 47.41], [-6.28, 14.54, 47.51], [-0.81, 0.93, 47.51], [-8.25, 12.56, 47.51], [1.17, 2.91, 47.51], [-10.98, 13.08, 46.03], [-8.66, 14.95, 46.03], [0.12, 1.98, 45.96], [-7.2, 13.49, 45.96], [-7.61, 9.72, 45.87], [-5.75, 12.04, 45.87], [-6.68, 10.88, 44.41], [-8.77, 8.78, 44.41], [-10.2, 12.31, 44.41], [3.12, 3.16, 44.41], [-5.18, 9.26, 44.41], [-8.18, 12.49, 44.41], [-7.16, 7.28, 44.41], [-6.2, 14.47, 44.41], [-5.75, 12.04, 42.96], [-7.61, 9.71, 42.96], [-7.2, 13.49, 42.86], [0.12, 1.98, 42.86], [-8.66, 14.95, 42.77], [-10.98, 13.09, 42.77], [-11.91, 11.92, 41.31], [-9.82, 14.02, 41.31], [-4.97, 11.26, 41.31], [-8.39, 10.49, 41.31], [-6.22, 14.5, 41.31], [-0.86, 0.97, 41.31], [-8.21, 12.51, 41.31], [1.13, 2.96, 41.31], [-10.98, 13.09, 39.86], [-8.65, 14.95, 39.86], [0.12, 1.98, 39.76], [-7.2, 13.49, 39.76], [-7.61, 9.72, 39.67], [-5.75, 12.04, 39.67], [-6.68, 10.88, 38.21], [-8.77, 8.78, 38.21], [-10.2, 12.31, 38.21], [3.12, 3.16, 38.21], [-5.18, 9.26, 38.21], [-8.18, 12.49, 38.21], [-7.16, 7.28, 38.21], [-6.2, 14.47, 38.21], [-5.75, 12.04, 36.76], [-7.61, 9.71, 36.76], [-7.2, 13.49, 36.66], [0.12, 1.98, 36.66], [-8.66, 14.95, 36.57], [-10.98, 13.09, 36.57], [-11.91, 11.92, 35.11], [-9.82, 14.02, 35.11], [-4.97, 11.26, 35.11], [-8.39, 10.49, 35.11], [-6.22, 14.5, 35.11], [-0.86, 0.97, 35.11], [-8.21, 12.51, 35.11], [1.13, 2.96, 35.11], [-10.98, 13.09, 33.66], [-8.65, 14.95, 33.66], [0.12, 1.98, 33.56], [-7.2, 13.49, 33.56], [-7.61, 9.72, 33.47], [-5.75, 12.04, 33.47], [-6.64, 10.87, 31.99], [-8.76, 8.82, 32.08], [-10.23, 12.34, 31.98], [3.12, 3.16, 32.0], [-5.15, 9.23, 32.03], [-8.22, 12.52, 32.03], [-7.1, 7.25, 32.0], [-6.25, 14.53, 32.02], [-5.72, 12.15, 30.69], [-7.61, 9.66, 30.64], [-7.24, 13.54, 30.5], [0.15, 1.94, 30.43], [-8.74, 14.91, 30.24], [-11.02, 12.95, 30.21], [-8.06, 16.18, 28.84], [-9.9, 13.91, 28.73], [-4.6, 11.48, 29.28], [-8.48, 10.44, 29.06], [-6.32, 14.48, 28.85], [3.01, 5.16, 29.21], [-8.02, 12.32, 29.09], [1.19, 2.73, 28.9], [-0.03, 0.13, 27.05], [-8.92, 13.56, 27.03], [-1.28, 1.69, 27.28], [-7.02, 13.17, 27.47], [-7.82, 9.58, 27.45], [-5.56, 11.74, 27.5]], "largest_force_eV_per_A": 0.048}, "notes_on_the_results": {"warnings": ["The joined cell has rearranged, moving an atom of O in Zn₂SnO₄ by 1.7 Å, and another search could end elsewhere."]}, "run_times": ["structure search with the learned potential PET-MAD and D3 (308 atoms): 1,201 s on 16 vCPUs (AMD EPYC).", "r²SCAN+rVV10 potentials and edges of a bulk crystal in our DFT code, 2 runs (2 to 14 atoms): 9 to 10 s each on 16 vCPUs (AMD EPYC).", "HSE06 band edges of a bulk crystal in our DFT code, 2 runs (2 to 14 atoms): 5 to 15 s each on 16 vCPUs (AMD EPYC).", "r²SCAN+rVV10 relaxation of a slab in our DFT code, 2 runs (308 atoms): 994 to 2,226 s each on 60 vCPUs (AMD EPYC, Intel Xeon).", "r²SCAN+rVV10 single point of a slab in our DFT code, 2 runs (308 atoms): 376 to 508 s each on 60 vCPUs (AMD EPYC).", "r²SCAN+rVV10 relaxation of a slab in our DFT code, 3 runs (84 to 224 atoms): 85 to 457 s each on 16 vCPUs (AMD EPYC).", "r²SCAN+rVV10 single point of a slab in our DFT code, 3 runs (84 to 224 atoms): 119 to 302 s each on 16 vCPUs (AMD EPYC, Intel Xeon)."]}